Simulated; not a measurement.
{"material": "P-3m1 Sb₂Te(0001) on P2₁/c La₂SiO₅(100)", "family": "metals on semiconductors and insulators", "design": {"substrate": "La2SiO5", "film": "Sb2Te", "fit": 1}, "method": "One abrupt interface between two stoichiometric slabs in vacuum, at 0 K, with the film strained to the substrate. Indices are on the axes of each space group's standard setting. Each crystal was relaxed beforehand in r²SCAN+rVV10 in VASP. The learned potential PET-MAD ranked its faces and endings, and with D3 chose the arrangement, and but for magnetic metals and some other magnets set the film's thinning and inner displacements and each slab's far face, which DFT holds as they are. r²SCAN+rVV10 in our DFT code (PAW, 480 eV, dipole correction) relaxed up to 6 Å on each side of the interface, and the same atoms of each slab alone, for up to three pairs of endings. The values are those of the pair with the highest work of separation less the cost of its two cuts, which is the potential's less what the bare slabs gain in DFT. Band edges are those of the unstrained bulk crystals in HSE06, plus any spin–orbit shift from r²SCAN in VASP, lined up by the atoms' potentials in each slab's middle, and followed to the interface along any field there.", "check_against_measurements": {"summary": "The barriers were compared with published measurements on 249 pairs, whatever face was measured and with a pair's two barriers related by its measured gap, and were 0.45 eV off for electrons and 0.53 for holes (root mean square), with the largest misses on wide gaps. Their differences between two substrates under one metal beat predicting none, though for electrons only narrowly without the gaps of over 5 eV, but those between two metals on one substrate didn't: they were 0.44 eV off against 0.38, though 70% of those measured at 0.2 eV or more had the right sign. The works were compared with those of 62 pairs, mostly from liquid drops on ceramics or glass and then raised by 28% (the median by which the solid metals' calculated surface energies exceed their liquids' measured surface tensions), and were 0.76 J/m² too high on average, most of all on nitrides, SiC and diamond, and their differences were worse than predicting none (1.04 against 0.54 J/m²). The dipole is unchecked. Where two metals' barriers were calculated to differ by 0.65 eV or more, the measured difference was typically a third of that, so a ranking of metals is the calculation's, and may not hold in real contacts. The 25 electron barriers that were calculated at 0.6 eV or less, with 1.5 eV or more for holes, were 0.5 eV too low on average. About a fifth of the library was added after this comparison: most of its magnets, ordered alloys and semimetals, every crystal of over 24 atoms, and those with Pr, Nd or a noble gas. Eleven electron barriers with those metals, seven of them Cr's, were then 0.77 eV off, or 0.43 without Cr on BN, which was 2.2 eV too low. Three more were stopped unfinished.", "properties": {"electron barrier": {"bar": "missed, with an error in a change of substrate of 0.63 eV, against a bar of 0.40 and 1.31 for predicting no change", "least_change_taken_as_resolved": "0.65 eV"}, "hole barrier": {"bar": "missed, with an error in a change of substrate of 0.80 eV, against a bar of 0.40 and 1.71 for predicting no change", "least_change_taken_as_resolved": "0.8 eV"}}, "failed": {"a barrier's change between two metals on one substrate": "an error of 0.44 eV, against a bar of 0.40 and 0.38 for predicting no change", "work of separation": "an error in a change of 1.04 J/m², against a bar of 0.45 and 0.54 for predicting no change"}}, "known_limit": "Against measurements of liquid metals on crystals with a gap, this method's works of separation did worse than predicting no change. They are those of ideal, clean faces, and can be many times the measured ones, above all on diamond, SiC and nitrides.", "warnings": ["Only those faces of La₂SiO₅ that have small cells were tried, so it may have one of lower energy.", "Nothing tests how far the two crystals would react in time, or whether this interface could be grown. Other faces, endings or oxygen contents can give very different values."], "caution": "Some of these results are doubtful; see the notes after them.", "substrate": {"formula": "La2SiO5", "space_group": "P2_1/c", "lattice_lengths_A": [9.279, 7.502, 7.012], "face": "(100)", "cells_in_the_ending": 1, "outer_planes_before_relaxing": "La₂O₂, O₂ at 0.4 Å, Si₂O₂ at 1.0 Å, O₄ at 2.6 Å", "on_the_relaxed_bare_face": "each element's outermost atom lies at a depth of 0.0 Å for O, 0.1 Å for La and 0.6 Å for Si", "hse06_gap_eV": 6.24, "r2scan_rvv10_gap_without_spin_orbit_coupling_eV": 5.07, "spin_orbit_coupling_included": true, "bare_ionisation_energy_eV": 6.05, "bare_electron_affinity_eV": -0.2}, "film": {"formula": "Sb2Te", "space_group": "P-3m1", "lattice_lengths_A": [4.316, 4.316, 17.768], "face": "(0001)", "cells_in_the_ending": 1, "outer_planes_before_relaxing": "Te, Sb at 1.7 Å", "on_the_relaxed_bare_face": "each element's outermost atom lies at a depth of 0.0 Å for Te and 1.7 Å for Sb", "note": "The lattice lengths are the unstrained crystal's, and the bare levels the strained film's.", "bare_work_function_eV": 4.27}, "fit": "10 cells of Sb₂Te(0001) on 3 of La₂SiO₅(100), with [1-100] along [010], in 157.8 Å² and 378 atoms; the film is strained by +0.4% and −2.5% in the plane and +1.9% along its normal", "values": {"electron_barrier_eV": 3.93, "hole_barrier_eV": 2.31, "work_of_separation_J_per_m2": 0.38, "shortest_distance_across_A": 3.07, "interface_dipole_eV": 0.54}, "standard_errors": {"electron_barrier_eV": 0.17, "hole_barrier_eV": 0.17, "interface_dipole_eV": 0.15, "shortest_distance_across_A": 0.02}, "definitions": {"electron_barrier_eV": "The substrate's conduction edge less the Fermi level.", "hole_barrier_eV": "The Fermi level less the substrate's valence edge.", "work_of_separation_J_per_m2": "The energy to part the interface into two relaxed slabs, with the film still strained.", "shortest_distance_across_A": "The shortest distance between an atom of the substrate and one of the film.", "interface_dipole_eV": "How far joining raises the film's levels against the substrate's, from where a common vacuum level puts them.", "standard_errors": "Rough allowances for tied endings, a field in a slab, charge in r²SCAN's bands or a semimetal's gap on the k-mesh. They aren't statistical, and leave out the method's own error."}, "search": ["the learned potential PET-MAD, with D3's dispersion, relaxed 32 placings of 2 pairs of endings, and has a work of separation of 0.44 J/m² for this one", "La₂SiO₅ ends, before relaxing and in one cell of its face, in La₂O₂, O₂ at 0.4 Å, Si₂O₂ at 1.0 Å, O₄ at 2.6 Å", "Sb₂Te ends, before relaxing and in one cell of its face, in Te, Sb at 1.7 Å"], "other_endings": ["in the same DFT with Sb₂Te ending in Sb, Sb at 1.5 Å, which ranks 0.01 J/m² behind: electron barrier 3.69 eV, hole barrier 2.55 eV, dipole +0.73 eV and work of separation 0.38 J/m², with a bare work function of 4.22 eV for Sb₂Te and Sb–O nearest across (its joined cell's furthest atom, of La, moved 0.54 Å)", "another pair of endings ties with the first, in this ranking or in the potential's alone, so its values could have come first"], "bonding": "shortest distance across 3.07 Å (Te–O, the film's atom first); contacts within 1.17 times their covalent radii and 0.7 Å of both atoms' shortest: Te–La 3.8 per nm² at 3.44–3.80 Å", "structure": {"cell_A": [[0.0, 7.502, 0.0], [-21.035, 0.0, 0.0], [0.0, 0.0, 56.0]], "symbols": "O O La La O O Si Si O O O O O O La La La La O O O O O O Si Si O O La La O O O O La La O O Si Si O O O O O O La La La La O O O O O O Si Si O O La La O O O O La La O O Si Si O O O O O O La La La La O O O O O O Si Si O O La La O O O O La La O O Si Si O O O O O O La La La La O O O O O O Si Si O O La La O O O O La La O O Si Si O O O O O O La La La La O O O O O O Si Si O O La La O O O O La La O O Si Si O O O O O O La La La La O O O O O O Si Si O O La La O O O O La La O O Si Si O O O O O O La La La La O O O O O O Si Si O O La La O O O O La La O O Si Si O O O O O O La La La La O O O O O O Si Si O O La La O O O O La La O O Si Si O O O O O O La La La La O O O O O O Si Si O O La La O O Sb Sb Sb Sb Te Sb Te Sb Te Sb Sb Sb Sb Te Sb Te Sb Te Sb Sb Sb Sb Te Sb Te Sb Te Sb Sb Sb Sb Te Sb Te Sb Te Sb Sb Sb Sb Te Sb Te Sb Te Sb Sb Sb Sb Te Sb Te Sb Te Sb Sb Sb Sb Te Sb Te Sb Te Sb Sb Sb Sb Te Sb Te Sb Te Sb Sb Sb Sb Te Sb Te Sb Te Sb Sb Sb Sb Te Sb Te Sb Te", "substrate_atoms": 288, "positions_from_the_learned_potential_A": [[-10.84, 2.06, 6.71], [-7.33, 1.68, 6.72], [-10.95, 4.42, 6.69], [-7.44, 6.83, 6.69], [-8.64, 4.18, 6.67], [-12.15, 7.06, 6.67], [-11.03, 0.57, 7.3], [-7.52, 3.17, 7.3], [-13.21, 4.18, 7.34], [-9.71, 7.07, 7.34], [-11.27, 0.82, 8.94], [-7.77, 2.93, 8.95], [-10.89, 4.63, 8.94], [-7.39, 6.61, 8.94], [-13.23, 4.69, 9.82], [-9.73, 6.56, 9.82], [-10.0, 2.74, 10.07], [-13.5, 1.01, 10.06], [-12.27, 2.82, 10.95], [-8.76, 0.93, 10.95], [-12.0, 6.49, 11.02], [-8.5, 4.76, 11.02], [-9.9, 3.22, 12.53], [-13.41, 0.53, 12.53], [-12.2, 6.92, 12.58], [-8.69, 4.34, 12.58], [-7.42, 3.47, 13.16], [-10.93, 0.28, 13.16], [-12.1, 2.6, 13.38], [-8.6, 1.15, 13.38], [-12.43, 5.65, 13.54], [-8.93, 5.61, 13.54], [-13.74, 1.86, 15.17], [-10.23, 1.89, 15.17], [-7.06, 4.91, 15.33], [-10.57, 6.35, 15.33], [-11.74, 4.03, 15.55], [-8.23, 7.22, 15.55], [-13.98, 0.58, 16.12], [-10.47, 3.17, 16.12], [-9.26, 4.28, 16.17], [-12.76, 6.97, 16.17], [-7.16, 0.99, 17.7], [-10.67, 2.76, 17.7], [-13.91, 4.7, 17.76], [-10.4, 6.55, 17.76], [-9.16, 4.69, 18.65], [-12.67, 6.57, 18.65], [-12.96, 2.82, 18.85], [-9.46, 0.94, 18.85], [-8.22, 2.8, 19.74], [-11.72, 0.95, 19.74], [-7.95, 6.51, 19.8], [-11.46, 4.74, 19.8], [-12.87, 3.22, 21.32], [-9.36, 0.53, 21.32], [-8.15, 6.92, 21.38], [-11.65, 4.34, 21.38], [-10.39, 3.47, 21.95], [-13.89, 0.28, 21.95], [-8.05, 2.6, 22.17], [-11.56, 1.15, 22.17], [-8.38, 5.65, 22.33], [-11.89, 5.61, 22.33], [-9.69, 1.86, 23.96], [-13.19, 1.89, 23.96], [-10.02, 4.91, 24.12], [-13.53, 6.35, 24.12], [-7.69, 4.03, 24.34], [-11.19, 7.22, 24.34], [-9.93, 0.58, 24.92], [-13.43, 3.17, 24.92], [-12.22, 4.28, 24.97], [-8.71, 6.97, 24.97], [-10.12, 1.02, 26.47], [-13.62, 2.73, 26.47], [-9.85, 4.68, 26.52], [-13.35, 6.57, 26.52], [-12.12, 4.75, 27.45], [-8.62, 6.5, 27.44], [-8.9, 2.8, 27.69], [-12.41, 0.95, 27.69], [-11.22, 2.85, 28.53], [-7.72, 0.89, 28.53], [-10.86, 6.66, 28.53], [-7.36, 4.61, 28.54], [-8.92, 3.34, 30.14], [-12.43, 0.42, 30.14], [-11.11, 6.92, 30.17], [-7.59, 4.33, 30.18], [-13.47, 3.35, 30.73], [-9.97, 0.41, 30.78], [-11.17, 3.1, 30.85], [-7.66, 0.62, 30.85], [-11.31, 5.43, 30.76], [-7.78, 5.79, 30.81], [-3.82, 2.06, 6.71], [-0.32, 1.68, 6.72], [-3.93, 4.42, 6.69], [-0.43, 6.83, 6.69], [-1.63, 4.18, 6.67], [-5.14, 7.06, 6.67], [-4.02, 0.57, 7.3], [-0.51, 3.17, 7.3], [-6.2, 4.18, 7.34], [-2.7, 7.07, 7.34], [-4.26, 0.82, 8.94], [-0.76, 2.93, 8.95], [-3.88, 4.63, 8.94], [-0.37, 6.61, 8.94], [-6.22, 4.69, 9.82], [-2.71, 6.56, 9.82], [-2.99, 2.74, 10.07], [-6.49, 1.01, 10.06], [-5.26, 2.82, 10.95], [-1.75, 0.93, 10.95], [-4.99, 6.49, 11.02], [-1.49, 4.76, 11.02], [-2.89, 3.22, 12.53], [-6.4, 0.53, 12.53], [-5.18, 6.92, 12.58], [-1.68, 4.34, 12.58], [-0.41, 3.47, 13.16], [-3.92, 0.28, 13.16], [-5.09, 2.6, 13.38], [-1.58, 1.15, 13.38], [-5.42, 5.65, 13.54], [-1.92, 5.61, 13.54], [-6.73, 1.86, 15.17], [-3.22, 1.89, 15.17], [-0.05, 4.91, 15.33], [-3.55, 6.35, 15.33], [-4.72, 4.03, 15.55], [-1.22, 7.22, 15.55], [-6.96, 0.58, 16.12], [-3.46, 3.17, 16.12], [-2.25, 4.28, 16.17], [-5.75, 6.97, 16.17], [-0.15, 0.99, 17.7], [-3.66, 2.76, 17.7], [-6.9, 4.7, 17.76], [-3.39, 6.55, 17.76], [-2.15, 4.69, 18.65], [-5.66, 6.57, 18.65], [-5.95, 2.82, 18.85], [-2.44, 0.94, 18.85], [-1.2, 2.8, 19.74], [-4.71, 0.95, 19.74], [-0.94, 6.51, 19.8], [-4.44, 4.74, 19.8], [-5.85, 3.22, 21.32], [-2.35, 0.53, 21.32], [-1.13, 6.92, 21.38], [-4.64, 4.34, 21.38], [-3.38, 3.47, 21.95], [-6.88, 0.28, 21.95], [-1.04, 2.6, 22.17], [-4.55, 1.15, 22.17], [-1.37, 5.65, 22.33], [-4.88, 5.61, 22.33], [-2.68, 1.86, 23.96], [-6.18, 1.89, 23.96], [-3.01, 4.91, 24.12], [-6.52, 6.35, 24.12], [-0.67, 4.03, 24.34], [-4.18, 7.22, 24.34], [-2.91, 0.58, 24.92], [-6.42, 3.17, 24.92], [-5.21, 4.28, 24.97], [-1.7, 6.97, 24.97], [-3.12, 1.01, 26.47], [-6.62, 2.74, 26.47], [-2.85, 4.69, 26.51], [-6.35, 6.57, 26.51], [-5.12, 4.75, 27.44], [-1.61, 6.5, 27.45], [-1.89, 2.8, 27.67], [-5.4, 0.95, 27.69], [-4.21, 2.85, 28.52], [-0.71, 0.9, 28.52], [-3.86, 6.64, 28.54], [-0.35, 4.6, 28.5], [-1.9, 3.36, 30.13], [-5.41, 0.4, 30.15], [-4.08, 6.92, 30.18], [-0.57, 4.34, 30.14], [-6.45, 3.32, 30.76], [-2.94, 0.44, 30.74], [-4.15, 3.12, 30.83], [-0.65, 0.66, 30.83], [-4.24, 5.45, 30.82], [-0.73, 5.82, 30.74], [-17.85, 2.06, 6.71], [-14.34, 1.68, 6.72], [-17.96, 4.42, 6.69], [-14.45, 6.83, 6.69], [-15.65, 4.18, 6.67], [-19.16, 7.06, 6.67], [-18.04, 0.57, 7.3], [-14.53, 3.17, 7.3], [-20.22, 4.18, 7.34], [-16.72, 7.07, 7.34], [-18.28, 0.82, 8.94], [-14.78, 2.93, 8.95], [-17.9, 4.63, 8.94], [-14.4, 6.61, 8.94], [-20.24, 4.69, 9.82], [-16.74, 6.56, 9.82], [-17.01, 2.74, 10.07], [-20.52, 1.01, 10.06], [-19.28, 2.82, 10.95], [-15.77, 0.93, 10.95], [-19.01, 6.49, 11.02], [-15.51, 4.76, 11.02], [-16.92, 3.22, 12.53], [-20.42, 0.53, 12.53], [-19.21, 6.92, 12.58], [-15.7, 4.34, 12.58], [-14.44, 3.47, 13.16], [-17.94, 0.28, 13.16], [-19.11, 2.6, 13.38], [-15.61, 1.15, 13.38], [-19.45, 5.65, 13.54], [-15.94, 5.61, 13.54], [-20.75, 1.86, 15.17], [-17.24, 1.89, 15.17], [-14.07, 4.91, 15.33], [-17.58, 6.35, 15.33], [-18.75, 4.03, 15.55], [-15.24, 7.22, 15.55], [-20.99, 0.58, 16.12], [-17.48, 3.17, 16.12], [-16.27, 4.28, 16.17], [-19.77, 6.97, 16.17], [-14.17, 0.99, 17.7], [-17.68, 2.76, 17.7], [-20.92, 4.7, 17.76], [-17.41, 6.55, 17.76], [-16.17, 4.69, 18.65], [-19.68, 6.57, 18.65], [-19.97, 2.82, 18.85], [-16.47, 0.94, 18.85], [-15.23, 2.8, 19.74], [-18.73, 0.95, 19.74], [-14.96, 6.51, 19.8], [-18.47, 4.74, 19.8], [-19.88, 3.22, 21.32], [-16.37, 0.53, 21.32], [-15.16, 6.92, 21.38], [-18.66, 4.34, 21.38], [-17.4, 3.47, 21.95], [-20.9, 0.28, 21.95], [-15.06, 2.6, 22.17], [-18.57, 1.15, 22.17], [-15.4, 5.65, 22.33], [-18.9, 5.61, 22.33], [-16.7, 1.86, 23.96], [-20.21, 1.89, 23.96], [-17.03, 4.91, 24.12], [-20.54, 6.35, 24.12], [-14.7, 4.03, 24.34], [-18.2, 7.22, 24.34], [-16.94, 0.58, 24.92], [-20.44, 3.17, 24.92], [-19.23, 4.28, 24.97], [-15.73, 6.97, 24.97], [-17.14, 1.02, 26.47], [-20.64, 2.74, 26.47], [-16.87, 4.69, 26.52], [-20.37, 6.56, 26.51], [-19.13, 4.76, 27.46], [-15.62, 6.5, 27.46], [-15.92, 2.8, 27.67], [-19.43, 0.96, 27.67], [-18.23, 2.84, 28.52], [-14.73, 0.91, 28.53], [-17.88, 6.68, 28.49], [-14.37, 4.57, 28.48], [-15.93, 3.34, 30.12], [-19.43, 0.4, 30.13], [-18.11, 6.91, 30.13], [-14.61, 4.34, 30.13], [-20.46, 3.32, 30.71], [-16.97, 0.41, 30.73], [-18.18, 3.07, 30.84], [-14.68, 0.69, 30.84], [-18.29, 5.4, 30.67], [-14.81, 5.85, 30.66], [-8.09, 4.61, 49.33], [-8.09, 7.09, 47.8], [-10.19, 5.8, 45.46], [-8.09, 4.53, 43.93], [-8.09, 7.06, 41.3], [-10.19, 5.8, 39.59], [-8.1, 4.5, 37.62], [-8.07, 6.93, 35.62], [-10.17, 5.68, 33.91], [-12.29, 4.61, 49.33], [-12.29, 7.09, 47.8], [-14.4, 5.8, 45.46], [-12.3, 4.53, 43.93], [-12.3, 7.06, 41.3], [-14.4, 5.8, 39.59], [-12.3, 4.51, 37.62], [-12.27, 6.9, 35.63], [-14.37, 5.71, 33.92], [-10.19, 0.86, 49.33], [-10.19, 3.34, 47.8], [-12.3, 2.05, 45.46], [-10.19, 0.78, 43.93], [-10.19, 3.31, 41.3], [-12.3, 2.05, 39.59], [-10.19, 0.76, 37.64], [-10.21, 3.28, 35.7], [-12.31, 1.91, 33.98], [-16.5, 4.61, 49.33], [-16.5, 7.09, 47.8], [-18.61, 5.8, 45.46], [-16.5, 4.53, 43.93], [-16.5, 7.06, 41.3], [-18.61, 5.8, 39.59], [-16.51, 4.51, 37.59], [-16.49, 6.93, 35.62], [-18.61, 5.7, 33.93], [-14.4, 0.86, 49.33], [-14.4, 3.34, 47.8], [-16.5, 2.05, 45.46], [-14.4, 0.78, 43.93], [-14.4, 3.31, 41.3], [-16.5, 2.05, 39.59], [-14.4, 0.77, 37.6], [-14.39, 3.22, 35.65], [-16.48, 1.97, 33.96], [-20.71, 4.61, 49.33], [-20.71, 7.09, 47.8], [-1.78, 5.8, 45.46], [-20.71, 4.53, 43.93], [-20.71, 7.06, 41.3], [-1.78, 5.8, 39.59], [-20.7, 4.5, 37.62], [-20.73, 6.96, 35.62], [-1.82, 5.69, 33.87], [-18.61, 0.86, 49.33], [-18.61, 3.34, 47.8], [-20.71, 2.05, 45.46], [-18.61, 0.78, 43.93], [-18.61, 3.31, 41.3], [-20.71, 2.05, 39.59], [-18.61, 0.75, 37.62], [-18.59, 3.3, 35.71], [-20.68, 1.93, 33.98], [-3.88, 4.61, 49.33], [-3.88, 7.09, 47.8], [-5.99, 5.8, 45.46], [-3.88, 4.53, 43.93], [-3.88, 7.06, 41.3], [-5.99, 5.8, 39.59], [-3.87, 4.5, 37.6], [-3.89, 6.85, 35.59], [-6.0, 5.73, 33.87], [-1.78, 0.86, 49.33], [-1.78, 3.34, 47.8], [-3.88, 2.05, 45.46], [-1.78, 0.78, 43.93], [-1.78, 3.31, 41.3], [-3.88, 2.05, 39.59], [-1.78, 0.77, 37.61], [-1.77, 3.25, 35.67], [-3.88, 1.93, 34.03], [-5.98, 0.86, 49.33], [-5.98, 3.34, 47.8], [-8.09, 2.05, 45.46], [-5.99, 0.78, 43.93], [-5.99, 3.31, 41.3], [-8.09, 2.05, 39.59], [-5.99, 0.78, 37.61], [-5.98, 3.23, 35.67], [-8.11, 1.97, 34.02]], "relaxed_positions_A": [[-10.84, 2.06, 6.71], [-7.33, 1.68, 6.72], [-10.95, 4.42, 6.69], [-7.44, 6.83, 6.69], [-8.64, 4.18, 6.67], [-12.15, 7.06, 6.67], [-11.03, 0.57, 7.3], [-7.52, 3.17, 7.3], [-13.21, 4.18, 7.34], [-9.71, 7.07, 7.34], [-11.27, 0.82, 8.94], [-7.77, 2.93, 8.95], [-10.89, 4.63, 8.94], [-7.39, 6.61, 8.94], [-13.23, 4.69, 9.82], [-9.73, 6.56, 9.82], [-10.0, 2.74, 10.07], [-13.5, 1.01, 10.06], [-12.27, 2.82, 10.95], [-8.76, 0.93, 10.95], [-12.0, 6.49, 11.02], [-8.5, 4.76, 11.02], [-9.9, 3.22, 12.53], [-13.41, 0.53, 12.53], [-12.2, 6.92, 12.58], [-8.69, 4.34, 12.58], [-7.42, 3.47, 13.16], [-10.93, 0.28, 13.16], [-12.1, 2.6, 13.38], [-8.6, 1.15, 13.38], [-12.43, 5.65, 13.54], [-8.93, 5.61, 13.54], [-13.74, 1.86, 15.17], [-10.23, 1.89, 15.17], [-7.06, 4.91, 15.33], [-10.57, 6.35, 15.33], [-11.74, 4.03, 15.55], [-8.23, 7.22, 15.55], [-13.98, 0.58, 16.12], [-10.47, 3.17, 16.12], [-9.26, 4.28, 16.17], [-12.76, 6.97, 16.17], [-7.16, 0.99, 17.7], [-10.67, 2.76, 17.7], [-13.91, 4.7, 17.76], [-10.4, 6.55, 17.76], [-9.16, 4.69, 18.65], [-12.67, 6.57, 18.65], [-12.96, 2.82, 18.85], [-9.46, 0.94, 18.85], [-8.22, 2.8, 19.74], [-11.72, 0.95, 19.74], [-7.95, 6.51, 19.8], [-11.46, 4.74, 19.8], [-12.87, 3.22, 21.32], [-9.36, 0.53, 21.32], [-8.15, 6.92, 21.38], [-11.65, 4.34, 21.38], [-10.39, 3.47, 21.95], [-13.89, 0.28, 21.95], [-8.05, 2.6, 22.17], [-11.56, 1.15, 22.17], [-8.38, 5.65, 22.33], [-11.89, 5.61, 22.33], [-9.69, 1.86, 23.96], [-13.19, 1.89, 23.96], [-10.02, 4.91, 24.12], [-13.53, 6.35, 24.12], [-7.69, 4.03, 24.34], [-11.19, 7.22, 24.34], [-9.93, 0.58, 24.92], [-13.43, 3.17, 24.92], [-12.22, 4.28, 24.97], [-8.71, 6.97, 24.97], [-10.12, 1.0, 26.49], [-13.62, 2.74, 26.49], [-9.85, 4.68, 26.56], [-13.36, 6.58, 26.56], [-12.13, 4.74, 27.43], [-8.63, 6.52, 27.43], [-8.89, 2.82, 27.7], [-12.4, 0.94, 27.7], [-11.21, 2.85, 28.55], [-7.71, 0.9, 28.55], [-10.86, 6.65, 28.6], [-7.36, 4.63, 28.61], [-8.91, 3.32, 30.2], [-12.41, 0.45, 30.19], [-11.11, 6.92, 30.23], [-7.59, 4.34, 30.24], [-13.48, 3.34, 30.82], [-9.97, 0.43, 30.86], [-11.17, 3.05, 30.83], [-7.66, 0.68, 30.82], [-11.3, 5.46, 30.89], [-7.77, 5.79, 30.93], [-3.82, 2.06, 6.71], [-0.32, 1.68, 6.72], [-3.93, 4.42, 6.69], [-0.43, 6.83, 6.69], [-1.63, 4.18, 6.67], [-5.14, 7.06, 6.67], [-4.02, 0.57, 7.3], [-0.51, 3.17, 7.3], [-6.2, 4.18, 7.34], [-2.7, 7.07, 7.34], [-4.26, 0.82, 8.94], [-0.76, 2.93, 8.95], [-3.88, 4.63, 8.94], [-0.37, 6.61, 8.94], [-6.22, 4.69, 9.82], [-2.71, 6.56, 9.82], [-2.99, 2.74, 10.07], [-6.49, 1.01, 10.06], [-5.26, 2.82, 10.95], [-1.75, 0.93, 10.95], [-4.99, 6.49, 11.02], [-1.49, 4.76, 11.02], [-2.89, 3.22, 12.53], [-6.4, 0.53, 12.53], [-5.18, 6.92, 12.58], [-1.68, 4.34, 12.58], [-0.41, 3.47, 13.16], [-3.92, 0.28, 13.16], [-5.09, 2.6, 13.38], [-1.58, 1.15, 13.38], [-5.42, 5.65, 13.54], [-1.92, 5.61, 13.54], [-6.73, 1.86, 15.17], [-3.22, 1.89, 15.17], [-0.05, 4.91, 15.33], [-3.55, 6.35, 15.33], [-4.72, 4.03, 15.55], [-1.22, 7.22, 15.55], [-6.96, 0.58, 16.12], [-3.46, 3.17, 16.12], [-2.25, 4.28, 16.17], [-5.75, 6.97, 16.17], [-0.15, 0.99, 17.7], [-3.66, 2.76, 17.7], [-6.9, 4.7, 17.76], [-3.39, 6.55, 17.76], [-2.15, 4.69, 18.65], [-5.66, 6.57, 18.65], [-5.95, 2.82, 18.85], [-2.44, 0.94, 18.85], [-1.2, 2.8, 19.74], [-4.71, 0.95, 19.74], [-0.94, 6.51, 19.8], [-4.44, 4.74, 19.8], [-5.85, 3.22, 21.32], [-2.35, 0.53, 21.32], [-1.13, 6.92, 21.38], [-4.64, 4.34, 21.38], [-3.38, 3.47, 21.95], [-6.88, 0.28, 21.95], [-1.04, 2.6, 22.17], [-4.55, 1.15, 22.17], [-1.37, 5.65, 22.33], [-4.88, 5.61, 22.33], [-2.68, 1.86, 23.96], [-6.18, 1.89, 23.96], [-3.01, 4.91, 24.12], [-6.52, 6.35, 24.12], [-0.67, 4.03, 24.34], [-4.18, 7.22, 24.34], [-2.91, 0.58, 24.92], [-6.42, 3.17, 24.92], [-5.21, 4.28, 24.97], [-1.7, 6.97, 24.97], [-3.11, 1.0, 26.49], [-6.62, 2.75, 26.49], [-2.85, 4.68, 26.55], [-6.35, 6.58, 26.56], [-5.12, 4.74, 27.42], [-1.62, 6.52, 27.43], [-1.88, 2.82, 27.68], [-5.38, 0.93, 27.7], [-4.2, 2.85, 28.53], [-0.7, 0.91, 28.53], [-3.85, 6.63, 28.6], [-0.35, 4.62, 28.57], [-1.88, 3.33, 30.19], [-5.39, 0.43, 30.2], [-4.08, 6.92, 30.24], [-0.57, 4.35, 30.21], [-6.46, 3.32, 30.84], [-2.94, 0.44, 30.83], [-4.16, 3.08, 30.81], [-0.65, 0.72, 30.81], [-4.25, 5.47, 30.93], [-0.73, 5.81, 30.87], [-17.85, 2.06, 6.71], [-14.34, 1.68, 6.72], [-17.96, 4.42, 6.69], [-14.45, 6.83, 6.69], [-15.65, 4.18, 6.67], [-19.16, 7.06, 6.67], [-18.04, 0.57, 7.3], [-14.53, 3.17, 7.3], [-20.22, 4.18, 7.34], [-16.72, 7.07, 7.34], [-18.28, 0.82, 8.94], [-14.78, 2.93, 8.95], [-17.9, 4.63, 8.94], [-14.4, 6.61, 8.94], [-20.24, 4.69, 9.82], [-16.74, 6.56, 9.82], [-17.01, 2.74, 10.07], [-20.52, 1.01, 10.06], [-19.28, 2.82, 10.95], [-15.77, 0.93, 10.95], [-19.01, 6.49, 11.02], [-15.51, 4.76, 11.02], [-16.92, 3.22, 12.53], [-20.42, 0.53, 12.53], [-19.21, 6.92, 12.58], [-15.7, 4.34, 12.58], [-14.44, 3.47, 13.16], [-17.94, 0.28, 13.16], [-19.11, 2.6, 13.38], [-15.61, 1.15, 13.38], [-19.45, 5.65, 13.54], [-15.94, 5.61, 13.54], [-20.75, 1.86, 15.17], [-17.24, 1.89, 15.17], [-14.07, 4.91, 15.33], [-17.58, 6.35, 15.33], [-18.75, 4.03, 15.55], [-15.24, 7.22, 15.55], [-20.99, 0.58, 16.12], [-17.48, 3.17, 16.12], [-16.27, 4.28, 16.17], [-19.77, 6.97, 16.17], [-14.17, 0.99, 17.7], [-17.68, 2.76, 17.7], [-20.92, 4.7, 17.76], [-17.41, 6.55, 17.76], [-16.17, 4.69, 18.65], [-19.68, 6.57, 18.65], [-19.97, 2.82, 18.85], [-16.47, 0.94, 18.85], [-15.23, 2.8, 19.74], [-18.73, 0.95, 19.74], [-14.96, 6.51, 19.8], [-18.47, 4.74, 19.8], [-19.88, 3.22, 21.32], [-16.37, 0.53, 21.32], [-15.16, 6.92, 21.38], [-18.66, 4.34, 21.38], [-17.4, 3.47, 21.95], [-20.9, 0.28, 21.95], [-15.06, 2.6, 22.17], [-18.57, 1.15, 22.17], [-15.4, 5.65, 22.33], [-18.9, 5.61, 22.33], [-16.7, 1.86, 23.96], [-20.21, 1.89, 23.96], [-17.03, 4.91, 24.12], [-20.54, 6.35, 24.12], [-14.7, 4.03, 24.34], [-18.2, 7.22, 24.34], [-16.94, 0.58, 24.92], [-20.44, 3.17, 24.92], [-19.23, 4.28, 24.97], [-15.73, 6.97, 24.97], [-17.13, 1.01, 26.49], [-20.64, 2.75, 26.49], [-16.87, 4.69, 26.56], [-20.37, 6.57, 26.55], [-19.14, 4.74, 27.44], [-15.63, 6.51, 27.44], [-15.91, 2.81, 27.67], [-19.41, 0.94, 27.68], [-18.22, 2.84, 28.54], [-14.72, 0.91, 28.55], [-17.87, 6.66, 28.56], [-14.37, 4.6, 28.56], [-15.91, 3.32, 30.17], [-19.42, 0.43, 30.18], [-18.1, 6.91, 30.2], [-14.61, 4.35, 30.19], [-20.47, 3.33, 30.8], [-16.98, 0.43, 30.81], [-18.18, 3.01, 30.81], [-14.68, 0.75, 30.82], [-18.27, 5.43, 30.81], [-14.8, 5.83, 30.8], [-8.08, 4.57, 49.33], [-8.08, 7.05, 47.79], [-10.19, 5.76, 45.46], [-8.09, 4.49, 43.92], [-8.09, 7.02, 41.3], [-10.19, 5.76, 39.58], [-8.09, 4.48, 37.6], [-8.08, 6.88, 35.56], [-10.17, 5.67, 33.84], [-12.29, 4.57, 49.33], [-12.29, 7.05, 47.79], [-14.4, 5.76, 45.46], [-12.29, 4.49, 43.92], [-12.29, 7.02, 41.3], [-14.4, 5.76, 39.58], [-12.3, 4.47, 37.61], [-12.28, 6.87, 35.58], [-14.37, 5.67, 33.84], [-10.19, 0.82, 49.33], [-10.19, 3.3, 47.79], [-12.29, 2.01, 45.46], [-10.19, 0.74, 43.92], [-10.19, 3.27, 41.3], [-12.29, 2.01, 39.58], [-10.19, 0.73, 37.63], [-10.21, 3.25, 35.69], [-12.31, 1.89, 33.98], [-16.5, 4.57, 49.33], [-16.5, 7.05, 47.79], [-18.6, 5.76, 45.46], [-16.5, 4.49, 43.92], [-16.5, 7.02, 41.3], [-18.6, 5.76, 39.58], [-16.5, 4.49, 37.58], [-16.49, 6.91, 35.56], [-18.62, 5.69, 33.85], [-14.39, 0.82, 49.33], [-14.39, 3.3, 47.79], [-16.5, 2.01, 45.46], [-14.4, 0.74, 43.92], [-14.4, 3.27, 41.3], [-16.5, 2.01, 39.58], [-14.39, 0.72, 37.6], [-14.4, 3.22, 35.63], [-16.47, 1.96, 33.95], [-20.7, 4.57, 49.33], [-20.7, 7.05, 47.79], [-1.78, 5.76, 45.46], [-20.71, 4.49, 43.92], [-20.71, 7.02, 41.3], [-1.77, 5.76, 39.58], [-20.7, 4.46, 37.6], [-20.72, 6.93, 35.58], [-1.81, 5.65, 33.82], [-18.6, 0.82, 49.33], [-18.6, 3.3, 47.79], [-20.71, 2.01, 45.46], [-18.6, 0.74, 43.92], [-18.6, 3.27, 41.3], [-20.71, 2.01, 39.58], [-18.6, 0.72, 37.59], [-18.59, 3.28, 35.7], [-20.69, 1.93, 33.98], [-3.88, 4.57, 49.33], [-3.88, 7.05, 47.79], [-5.98, 5.76, 45.46], [-3.88, 4.49, 43.92], [-3.88, 7.02, 41.3], [-5.98, 5.76, 39.58], [-3.87, 4.46, 37.6], [-3.89, 6.81, 35.55], [-5.98, 5.67, 33.8], [-1.77, 0.82, 49.33], [-1.77, 3.3, 47.79], [-3.88, 2.01, 45.46], [-1.78, 0.74, 43.92], [-1.78, 3.27, 41.3], [-3.88, 2.01, 39.58], [-1.78, 0.72, 37.62], [-1.78, 3.23, 35.66], [-3.88, 1.89, 34.03], [-5.98, 0.82, 49.33], [-5.98, 3.3, 47.79], [-8.09, 2.01, 45.46], [-5.98, 0.74, 43.92], [-5.98, 3.27, 41.3], [-8.09, 2.01, 39.58], [-5.98, 0.74, 37.62], [-5.97, 3.21, 35.66], [-8.1, 1.96, 34.01]], "largest_force_eV_per_A": 0.028}, "notes_on_the_results": {"warnings": ["Sb₂Te has few states at its Fermi level, which its faces, strain or doping can therefore move, and it's calculated without spin–orbit coupling. On this k-mesh its slab shows a gap of 0.24 eV, within which that level is unsure, and the standard errors allow half of it."]}, "run_times": ["structure search with the learned potential PET-MAD and D3 (378 atoms): 817 s on 16 vCPUs (Intel Xeon).", "r²SCAN+rVV10 potentials and edges of a bulk crystal in our DFT code (32 atoms): 19 s on 16 vCPUs (Intel Xeon).", "HSE06 band edges of a bulk crystal in our DFT code (32 atoms): 12 s on 60 vCPUs (AMD EPYC).", "r²SCAN+rVV10 relaxation of a slab in our DFT code, 2 runs (378 atoms): 1,923 to 2,742 s each on 60 vCPUs (Intel Xeon).", "r²SCAN+rVV10 single point of a slab in our DFT code, 3 runs (288 to 378 atoms): 299 to 1,264 s each on 60 vCPUs (AMD EPYC, Intel Xeon).", "r²SCAN+rVV10 relaxation of a slab in our DFT code, 3 runs (90 to 288 atoms): 55 to 1,109 s each on 16 vCPUs (Intel Xeon).", "r²SCAN+rVV10 single point of a slab in our DFT code, 2 runs (90 atoms): 132 to 184 s each on 16 vCPUs (Intel Xeon)."]}